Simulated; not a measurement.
{"formula": "Ti2Pd3Zn", "space_group": "P4mm", "property": "plasma frequency and Fermi velocity", "method": {"name": "r²SCAN", "program": "The DFT code and BoltzTraP2 26.3.1", "known_error": "In our tests on 28 metals, its plasma frequencies missed the measured ones by 13% in the median and were mostly too high, most of all in the magnets Fe and FeSn, at 1.7 and 2.6 times the measured."}, "notes": ["BoltzTraP2 interpolated the bands from 528 irreducible k-points. The sums over the Fermi surface are at 300 K, without spin–orbit coupling. The plasma frequency is Drude's, unscreened. All electrons are taken to have one mean free path λ, which isn't calculated. Correlations that make electrons heavier are left out."], "structure": {"cell": {"a": 3.289, "c": 8.36}, "sites": [["Ti", "1a", 0, 0, 0], ["Ti", "1b", 0.5, 0.5, 0.4851], ["Pd", "1a", 0, 0, 0.3344], ["Pd", "1a", 0, 0, 0.6689], ["Pd", "1b", 0.5, 0.5, 0.1406], ["Zn", "1b", 0.5, 0.5, 0.8198]], "relaxed_in": "r²SCAN", "starting_structure": "a guess, made by putting other elements into another crystal's structure, and relaxing or resizing it with learned potentials"}, "values": {"plasma_frequency_eV": 3.19, "rms_fermi_velocity_1e5_m_per_s": 3.25, "resistivity_times_mean_free_path_1e-16_ohm_m2": 17.8, "lowest_plasma_frequency_eV": 2.23, "highest_plasma_frequency_eV": 3.58, "resistivity_times_mean_free_path_along_best_axis_1e-16_ohm_m2": 14.7, "resistivity_times_mean_free_path_along_worst_axis_1e-16_ohm_m2": 30.9}, "ground_state": {"method": "r²SCAN", "program": "dft", "energy_above_hull_meV_per_atom": 0, "magnetic_order": "none"}, "notes_on_the_results": {"notes": ["The plasma frequency is 3.58 eV in the ab plane and 2.23 along c, with a root mean square of 3.19. On their own k-mesh, these sums have 0.56 states per eV and atom at the Fermi level.", "The resistivity times λ is 14.7 × 10⁻¹⁶ Ω m² in the ab plane and 30.9 along c, with a harmonic mean of 17.8."]}, "run_times": {"this_property": ["r²SCAN single point with band energies, 4 runs (6 atoms, 486 k-points): from 17 s (bands at 92 k-points) to 32 s (bands at 320 k-points) on 4 vCPUs (AMD EPYC), summing to 1.7 min.", "r²SCAN single point with band energies (6 atoms, 486 k-points, bands at 528 k-points): 14 s on 16 vCPUs (AMD EPYC).", "BoltzTraP2, band interpolation and Boltzmann transport, 3 runs (6 atoms, 4 bands): from 4 s (92 irreducible k-points) to 6 s (528 irreducible k-points) on 4 vCPUs (Intel Xeon), summing to 14 s.", "Together these used 11 vCPU-minutes."]}}